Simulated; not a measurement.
{"material": "P-1 HfZrO₄(110) [baddeleyite (110)] on P4₂/mnm TiO₂(100)", "family": "junctions of semiconductors and insulators", "design": {"substrate": "TiO2", "film": "HfZrO4", "fit": 1}, "method": "One abrupt interface between two stoichiometric slabs in vacuum, at 0 K, with the film strained to the substrate. Indices are on the axes of each space group's standard setting. Each crystal was relaxed beforehand in r²SCAN+rVV10 in VASP. The learned potential PET-MAD ranked its faces and endings, and with D3 chose the arrangement, and but for magnetic metals and some other magnets set the film's thinning and inner displacements and each slab's far face, which DFT holds as they are. r²SCAN+rVV10 in our DFT code (PAW, 480 eV, dipole correction) relaxed up to 6 Å on each side of the interface, and the same atoms of each slab alone, for up to three pairs of endings. The values are those of the pair with the highest work of separation less the cost of its two cuts, which is the potential's less what the bare slabs gain in DFT. Band edges are those of the unstrained bulk crystals in HSE06, plus any spin–orbit shift from r²SCAN in VASP, lined up by the atoms' potentials in each slab's middle, and followed to the interface along any field there.", "check_against_measurements": {"summary": "The valence offsets were compared with published measurements on 103 pairs, whatever face was measured, and the conduction offsets on 40, many of them derived from measured gaps. They were 0.91 and 0.93 eV off (root mean square). Half of the valence offsets were within 0.38 eV, but 19 missed by over 1 eV, and the worst by 3.9 eV. Sorted afterwards, those with a face that is said to be made neutral by a partly filled plane, or with a warning of a field, did no better than predicting no change, and those with a gap of over 6 eV were about 1.2 eV off. The work and the dipole are unchecked. About a fifth of the library was added after this comparison: most of its magnets, ordered alloys and semimetals, every crystal of over 24 atoms, and those with Pr, Nd or a noble gas.", "properties": {"valence offset": {"bar": "missed, with a mean error in a change of 0.92 eV, against a bar of 0.35 and 1.76 for predicting no change", "least_change_taken_as_resolved": "0.95 eV"}, "conduction offset": {"bar": "missed, with a mean error in a change of 0.70 eV, against a bar of 0.35 and 1.42 for predicting no change", "least_change_taken_as_resolved": "0.95 eV"}}}, "warnings": ["HfZrO₄ is a small ordered cell, which stands for a crystal whose mixed atoms are usually disordered. Its gap and band edges may differ from a random one's by a few tenths of an eV.", "Nothing tests how far the two crystals would react in time, or whether this interface could be grown. Other faces, endings or oxygen contents can give very different values."], "substrate": {"formula": "TiO2", "space_group": "P4_2/mnm", "lattice_lengths_A": [4.587, 4.587, 2.957], "face": "(100)", "cells_in_the_ending": 1, "outer_planes_before_relaxing": "O, Ti at 0.9 Å, O at 1.8 Å, O at 2.3 Å", "on_the_relaxed_bare_face": "each element's outermost atom lies at a depth of 0.0 Å for O and 1.0 Å for Ti", "hse06_gap_eV": 3.37, "r2scan_rvv10_gap_without_spin_orbit_coupling_eV": 2.21, "spin_orbit_coupling_included": false, "bare_ionisation_energy_eV": 8.38, "bare_electron_affinity_eV": 5.0}, "film": {"formula": "HfZrO4", "space_group": "P-1", "lattice_lengths_A": [5.118, 5.194, 5.295], "face": "(110)", "cells_in_the_ending": 1, "outer_planes_before_relaxing": "ZrO₃, Hf at 0.5 Å, O at 0.8 Å, O at 1.5 Å", "on_the_relaxed_bare_face": "each element's outermost atom lies at a depth of 0.0 Å for O, 0.4 Å for Zr and 0.5 Å for Hf", "note": "The lattice lengths are the unstrained crystal's, and the bare levels the strained film's.", "hse06_gap_eV": 5.37, "r2scan_rvv10_gap_without_spin_orbit_coupling_eV": 4.29, "spin_orbit_coupling_included": true, "bare_ionisation_energy_eV": 6.96, "bare_electron_affinity_eV": 1.59}, "fit": "1 cell of HfZrO₄(110) on 3 of TiO₂(100), with [001] along [01-1], in 40.7 Å² and 132 atoms; the film is strained by +4.4% and +1.7% in the plane and −2.1% along its normal", "values": {"valence_offset_eV": -0.05, "conduction_offset_eV": 1.95, "work_of_separation_J_per_m2": 1.18, "shortest_distance_across_A": 1.85, "interface_dipole_eV": -1.46, "alignment": "between types I and II, as the two valence edges are nearly level"}, "standard_errors": {}, "definitions": {"valence_offset_eV": "The film's valence edge less the substrate's.", "conduction_offset_eV": "The film's conduction edge less the substrate's.", "work_of_separation_J_per_m2": "The energy to part the interface into two relaxed slabs, with the film still strained.", "shortest_distance_across_A": "The shortest distance between an atom of the substrate and one of the film.", "interface_dipole_eV": "How far joining raises the film's levels against the substrate's, from where a common vacuum level puts them."}, "search": ["the learned potential PET-MAD, with D3's dispersion, relaxed 32 placings, and has a work of separation of 1.24 J/m² for this one", "TiO₂ ends, before relaxing and in one cell of its face, in O, Ti at 0.9 Å, O at 1.8 Å, O at 2.3 Å", "HfZrO₄ ends, before relaxing and in one cell of its face, in ZrO₃, Hf at 0.5 Å, O at 0.8 Å, O at 1.5 Å", "HfZrO₄'s indices are on its ordered cell's axes, and its (110) is the (110) face of its parent baddeleyite"], "other_endings": [], "bonding": "shortest distance across 1.85 Å (O–Ti, the film's atom first); contacts within 1.17 times their covalent radii and 0.7 Å of both atoms' shortest: O–Ti 2.5 per nm² at 1.85 Å, Zr–O 2.5 per nm² at 2.09 Å, Hf–O 2.5 per nm² at 2.10 Å", "structure": {"cell_A": [[2.957, 4.587, 0.0], [-5.915, 4.587, 0.0], [0.0, 0.0, 50.4]], "symbols": "O Ti O O Ti O O Ti O O Ti O O Ti O O Ti O O Ti O O Ti O O Ti O O Ti O O Ti O O Ti O O Ti O O Ti O O Ti O O Ti O O Ti O O Ti O O Ti O O Ti O O Ti O O Ti O O Ti O O Ti O O O O Zr Hf O O Hf Zr O O O O O O Zr Hf O O Hf Zr O O O O O O Zr Hf O O Hf Zr O O O O O O Zr Hf O O Hf Zr O O O O O O Zr Hf O O Hf Zr O O O", "substrate_atoms": 72, "positions_from_the_learned_potential_A": [[-2.96, 6.3, 7.3], [-1.48, 6.8, 8.27], [-2.95, 8.0, 9.05], [-1.48, 5.59, 9.64], [-2.97, 4.55, 10.51], [-4.44, 3.74, 11.41], [-2.96, 6.04, 11.92], [-1.48, 6.88, 12.83], [-2.96, 7.78, 13.72], [-1.48, 5.49, 14.22], [-2.96, 4.59, 15.12], [-4.44, 3.69, 16.02], [-2.96, 5.98, 16.52], [-1.48, 6.88, 17.41], [-2.96, 7.78, 18.31], [-1.48, 5.49, 18.81], [-2.96, 4.59, 19.71], [-4.42, 3.71, 20.61], [-2.89, 6.01, 21.06], [-1.46, 6.79, 21.94], [-2.95, 7.84, 22.77], [-1.52, 5.67, 23.62], [-2.89, 4.62, 24.16], [-4.59, 4.7, 25.25], [-0.0, 1.71, 7.3], [-4.44, 6.8, 8.27], [0.0, 3.41, 9.05], [-4.44, 5.59, 9.64], [-2.97, 9.14, 10.51], [1.48, 3.74, 11.41], [0.0, 1.45, 11.92], [1.48, 2.29, 12.83], [-0.0, 3.19, 13.72], [-4.44, 5.49, 14.22], [0.0, 0.0, 15.12], [1.48, 3.69, 16.02], [-0.0, 1.4, 16.52], [1.48, 2.29, 17.41], [-0.0, 3.19, 18.31], [-4.44, 5.49, 18.81], [0.0, 0.0, 19.71], [1.47, 3.69, 20.55], [-0.1, 1.41, 21.14], [1.42, 2.31, 21.98], [0.0, 3.21, 22.96], [-4.37, 5.49, 23.11], [2.89, 4.56, 24.01], [1.69, 3.56, 25.06], [-0.0, 6.3, 7.3], [-1.48, 2.21, 8.27], [-2.95, 3.41, 9.05], [1.48, 5.59, 9.64], [-0.01, 4.55, 10.51], [-1.48, 3.74, 11.41], [0.0, 6.04, 11.92], [-1.48, 2.29, 12.83], [-2.96, 3.19, 13.72], [1.48, 5.49, 14.22], [-0.0, 4.59, 15.12], [-1.48, 3.69, 16.02], [0.0, 5.98, 16.52], [-1.48, 2.29, 17.41], [-2.96, 3.19, 18.31], [1.48, 5.49, 18.81], [-0.0, 4.59, 19.71], [-1.49, 3.7, 20.65], [0.02, 5.96, 21.19], [-1.44, 2.4, 22.09], [-2.98, 3.26, 22.94], [1.4, 5.64, 23.73], [0.16, 4.47, 24.82], [-1.59, 3.65, 25.2], [0.4, 6.25, 43.1], [-1.27, 3.83, 43.03], [-2.32, 7.58, 42.98], [-0.42, 1.94, 42.73], [-3.37, 3.63, 42.6], [-4.43, 5.54, 42.79], [0.76, 3.22, 41.68], [-0.27, 5.04, 41.54], [-3.28, 6.85, 41.45], [-1.09, 1.06, 41.15], [-2.47, 4.9, 41.1], [-0.85, 7.12, 40.94], [-3.02, 8.05, 39.65], [-4.56, 5.75, 39.53], [0.12, 4.83, 39.48], [-3.62, 3.85, 39.3], [-0.76, 0.99, 39.13], [-1.81, 2.78, 38.95], [-2.47, 5.17, 38.16], [-3.55, 6.93, 37.91], [-0.68, 4.13, 37.74], [-1.49, 7.72, 37.62], [0.22, 2.15, 37.53], [1.67, 4.44, 37.45], [-0.38, 5.47, 36.09], [-1.89, 3.17, 36.01], [-3.13, 6.77, 35.91], [-0.99, 1.19, 35.8], [-1.08, 7.56, 35.63], [-5.12, 4.74, 35.38], [0.16, 2.56, 34.61], [-0.92, 4.33, 34.36], [-3.97, 6.11, 34.19], [1.14, 5.12, 34.08], [-3.06, 4.13, 33.98], [-1.62, 6.43, 33.9], [-3.67, 7.45, 32.54], [-5.17, 5.15, 32.46], [-0.5, 4.16, 32.36], [-1.31, 7.76, 32.25], [1.55, 4.96, 32.08], [-2.49, 2.13, 31.83], [-3.13, 4.53, 31.06], [-4.21, 6.31, 30.85], [-1.33, 3.46, 30.65], [-2.14, 7.07, 30.53], [-0.41, 1.51, 30.43], [1.0, 3.86, 30.33], [-1.04, 4.77, 28.95], [-2.46, 2.42, 29.0], [-3.88, 6.19, 28.88], [1.23, 5.13, 28.58], [-1.84, 6.81, 28.48], [-2.96, 8.64, 28.21], [-0.5, 1.91, 27.34], [-1.71, 3.67, 27.29], [-4.63, 5.34, 27.22], [0.16, 4.82, 26.68], [-3.72, 3.42, 27.23], [-2.52, 5.66, 26.89]], "relaxed_positions_A": [[-2.96, 6.3, 7.3], [-1.48, 6.8, 8.27], [-2.95, 8.0, 9.05], [-1.48, 5.59, 9.64], [-2.97, 4.55, 10.51], [-4.44, 3.74, 11.41], [-2.96, 6.04, 11.92], [-1.48, 6.88, 12.83], [-2.96, 7.78, 13.72], [-1.48, 5.49, 14.22], [-2.96, 4.59, 15.12], [-4.44, 3.69, 16.02], [-2.96, 5.98, 16.52], [-1.48, 6.88, 17.41], [-2.96, 7.78, 18.31], [-1.48, 5.49, 18.81], [-2.96, 4.59, 19.71], [-4.42, 3.71, 20.61], [-2.89, 6.01, 21.05], [-1.47, 6.79, 21.96], [-2.95, 7.84, 22.76], [-1.52, 5.68, 23.62], [-2.9, 4.63, 24.17], [-4.58, 4.7, 25.25], [-0.0, 1.71, 7.3], [-4.44, 6.8, 8.27], [0.0, 3.41, 9.05], [-4.44, 5.59, 9.64], [-2.97, 9.14, 10.51], [1.48, 3.74, 11.41], [0.0, 1.45, 11.92], [1.48, 2.29, 12.83], [0.0, 3.19, 13.72], [-4.44, 5.49, 14.22], [0.0, 0.0, 15.12], [1.48, 3.69, 16.02], [0.0, 1.4, 16.52], [1.48, 2.29, 17.41], [0.0, 3.19, 18.31], [-4.44, 5.49, 18.81], [0.0, 0.0, 19.71], [1.47, 3.68, 20.54], [-0.1, 1.4, 21.13], [1.42, 2.29, 21.98], [0.0, 3.21, 22.92], [-4.37, 5.49, 23.11], [2.87, 4.54, 24.04], [1.67, 3.55, 25.05], [-0.0, 6.3, 7.3], [-1.48, 2.21, 8.27], [-2.95, 3.41, 9.05], [1.48, 5.59, 9.64], [-0.01, 4.55, 10.51], [-1.48, 3.74, 11.41], [0.0, 6.04, 11.92], [-1.48, 2.29, 12.83], [-2.96, 3.19, 13.72], [1.48, 5.49, 14.22], [0.0, 4.59, 15.12], [-1.48, 3.69, 16.02], [0.0, 5.98, 16.52], [-1.48, 2.29, 17.41], [-2.96, 3.19, 18.31], [1.48, 5.49, 18.81], [0.0, 4.59, 19.71], [-1.49, 3.69, 20.63], [0.01, 5.96, 21.18], [-1.44, 2.39, 22.1], [-2.98, 3.27, 22.93], [1.41, 5.65, 23.73], [0.14, 4.52, 24.84], [-1.59, 3.66, 25.2], [0.4, 6.26, 43.1], [-1.26, 3.84, 43.03], [-2.32, 7.59, 42.98], [-0.42, 1.95, 42.73], [-3.37, 3.64, 42.6], [-4.43, 5.54, 42.79], [0.77, 3.23, 41.68], [-0.27, 5.05, 41.54], [-3.28, 6.86, 41.45], [-1.08, 1.07, 41.15], [-2.46, 4.9, 41.1], [-0.85, 7.12, 40.94], [-3.02, 8.06, 39.65], [-4.56, 5.76, 39.53], [0.13, 4.84, 39.48], [-3.62, 3.86, 39.3], [-0.76, 1.0, 39.13], [-1.8, 2.79, 38.94], [-2.46, 5.18, 38.16], [-3.54, 6.94, 37.91], [-0.68, 4.13, 37.74], [-1.49, 7.73, 37.62], [0.22, 2.16, 37.53], [1.67, 4.45, 37.44], [-0.38, 5.47, 36.09], [-1.89, 3.18, 36.01], [-3.13, 6.78, 35.91], [-0.98, 1.2, 35.8], [-1.08, 7.57, 35.63], [-5.12, 4.74, 35.38], [0.17, 2.57, 34.61], [-0.91, 4.33, 34.36], [-3.97, 6.12, 34.19], [1.14, 5.12, 34.08], [-3.06, 4.14, 33.98], [-1.61, 6.43, 33.9], [-3.66, 7.46, 32.54], [-5.17, 5.16, 32.46], [-0.5, 4.17, 32.36], [-1.31, 7.77, 32.25], [1.55, 4.96, 32.08], [-2.48, 2.14, 31.83], [-3.12, 4.54, 31.05], [-4.2, 6.31, 30.85], [-1.33, 3.47, 30.65], [-2.13, 7.09, 30.52], [-0.42, 1.51, 30.41], [1.0, 3.86, 30.33], [-1.02, 4.78, 28.94], [-2.46, 2.44, 29.0], [-3.87, 6.19, 28.88], [1.25, 5.16, 28.63], [-1.84, 6.83, 28.47], [-2.96, 8.66, 28.22], [-0.49, 1.94, 27.34], [-1.71, 3.68, 27.3], [-4.63, 5.35, 27.23], [0.17, 4.87, 26.66], [-3.72, 3.44, 27.22], [-2.51, 5.67, 26.87]], "largest_force_eV_per_A": 0.043}, "notes_on_the_results": {"warnings": ["In the slab of HfZrO₄, the elements' potentials have shifted from the bulk's by amounts that differ by 0.27 eV, and their mean places its edges."]}, "run_times": ["structure search with the learned potential PET-MAD and D3 (132 atoms): 211 s on 16 vCPUs (Intel Xeon).", "r²SCAN+rVV10 potentials and edges of a bulk crystal in our DFT code, 2 runs (6 to 12 atoms): 4 to 6 s each on 16 vCPUs (AMD EPYC).", "HSE06 band edges of a bulk crystal in our DFT code, 2 runs (6 to 12 atoms): 6 to 9 s each on 16 vCPUs (AMD EPYC).", "r²SCAN+rVV10 relaxation of a slab in our DFT code, 3 runs (60 to 132 atoms): 47 to 547 s each on 16 vCPUs (AMD EPYC, Intel Xeon).", "r²SCAN+rVV10 single point of a slab in our DFT code, 3 runs (60 to 132 atoms): 38 to 176 s each on 16 vCPUs (AMD EPYC)."]}